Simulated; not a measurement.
{"series": "Adsorption of compounds of Zn on bare wurtzite ZnO(10-10)", "what_changes": "the ligands", "about": "These values are gathered from the members' own records, and the series may have further members that aren't given here. A pair of members is compared in the methods that have both. The methods disagree on it if two put it in opposite orders, each by more than any stated margin, and it's otherwise too close to tell if one is within that margin. Signs are counted likewise. A percentage is null where the mean size is within the margin. Agreement between methods doesn't show that they're right.", "quantities": [{"quantity": "adsorption energy, in eV", "methods_and_checks": ["Plane-wave PAW DFT, with one adsorbate in a periodic slab's cell. A learned potential proposed the poses, r²SCAN+rVV10 relaxed the best, and the other functionals took its lowest structure, which they relaxed again on metals and left as it was elsewhere, so another form may be lower in them. Each value is for the lowest structure found in which the adsorbate stays whole, counted from the clean slab and the free adsorbate, and is negative for binding. A member that reacted in every start, or in effect in its lowest structure, is missing. Reactions weren't searched for and no barrier was calculated, so a member with no remark on a lower product may be only metastable too. Members can also differ in their cell, as each one's coverage shows, and unlike surfaces in their slab's thickness and in how fully they're ended."], "members": [{"member": "ZnCl2", "note": "0.7 per nm²; Zn bonded to the surface's O at 2.01 Å; its class is unchecked against measurements", "r²SCAN+rVV10": -2.93, "rev-vdW-DF2": -2.44, "RPBE-D3": -2.47, "HSE06-D3": -2.95, "ωB97M-V": -2.95}, {"member": "ZnMe2", "note": "0.7 per nm²; Zn bonded to the surface's O at 2.00 Å; the search also met a lower product of a reaction, at -1.46 eV in r²SCAN+rVV10; its class is unchecked against measurements", "r²SCAN+rVV10": -1.41, "rev-vdW-DF2": -1.0, "RPBE-D3": -1.12, "HSE06-D3": -1.41, "ωB97M-V": -1.37}, {"member": "ZnEt2", "note": "0.5 per nm²; Zn bonded to the surface's O at 1.96 Å; the search also met a lower product of a reaction, at -1.87 eV in r²SCAN+rVV10; its class is unchecked against measurements", "r²SCAN+rVV10": -1.78, "rev-vdW-DF2": -1.31, "RPBE-D3": -1.5, "HSE06-D3": -1.77, "ωB97M-V": -1.74}], "agreement": {"margin": 0.05, "all methods": {"on_each_member's_sign": {"agree": 3, "disagree": 0}, "on_each_pair's_order": {"agree": 3, "disagree": 0}}, "rev-vdW-DF2 against r²SCAN+rVV10": {"on_each_member's_sign": {"agree": 3, "disagree": 0}, "on_each_pair's_order": {"agree": 3, "disagree": 0}, "mean_difference": 0.457, "mean_absolute_difference_as_percent_of_the_mean_size": 22.4, "mean_absolute_difference_in_changes_between_members_as_percent_of_their_mean_size": 5.3}, "RPBE-D3 against r²SCAN+rVV10": {"on_each_member's_sign": {"agree": 3, "disagree": 0}, "on_each_pair's_order": {"agree": 3, "disagree": 0}, "mean_difference": 0.343, "mean_absolute_difference_as_percent_of_the_mean_size": 16.8, "mean_absolute_difference_in_changes_between_members_as_percent_of_their_mean_size": 11.8}, "HSE06-D3 against r²SCAN+rVV10": {"on_each_member's_sign": {"agree": 3, "disagree": 0}, "on_each_pair's_order": {"agree": 3, "disagree": 0}, "mean_difference": -0.00333, "mean_absolute_difference_as_percent_of_the_mean_size": 0.5, "mean_absolute_difference_in_changes_between_members_as_percent_of_their_mean_size": 2.0}, "ωB97M-V against r²SCAN+rVV10": {"on_each_member's_sign": {"agree": 3, "disagree": 0}, "on_each_pair's_order": {"agree": 3, "disagree": 0}, "mean_difference": 0.02, "mean_absolute_difference_as_percent_of_the_mean_size": 1.6, "mean_absolute_difference_in_changes_between_members_as_percent_of_their_mean_size": 3.9}}}]}